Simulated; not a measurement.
{"formula": "Sr3W2N6", "space_group": "I4/mmm", "property": "plasma frequency and Fermi velocity", "method": {"name": "r²SCAN", "program": "The DFT code and BoltzTraP2 26.3.1", "known_error": "In our tests on 28 metals, its plasma frequencies missed the measured ones by 13% in the median and were mostly too high, most of all in the magnets Fe and FeSn, at 1.7 and 2.6 times the measured."}, "notes": ["BoltzTraP2 interpolated the bands from 554 irreducible k-points. The sums over the Fermi surface are at 300 K, without spin–orbit coupling. The plasma frequency is Drude's, unscreened. All electrons are taken to have one mean free path λ, which isn't calculated. Correlations that make electrons heavier are left out."], "caution": "Some of these results are doubtful; see the notes after them.", "structure": {"cell": {"a": 3.948, "c": 20.959}, "sites": [["Sr", "2a", 0, 0, 0], ["Sr", "4e", 0, 0, 0.1828], ["W", "4e", 0, 0, 0.3955], ["N", "4e", 0, 0, 0.3091], ["N", "8g", 0, 0.5, 0.0861]], "relaxed_in": "r²SCAN", "starting_structure": "a guess, made by putting other elements into another crystal's structure, and relaxing or resizing it with learned potentials"}, "values": {"plasma_frequency_eV": 2.15, "rms_fermi_velocity_1e5_m_per_s": 5.14, "resistivity_times_mean_free_path_1e-16_ohm_m2": 66.1, "lowest_plasma_frequency_eV": 0.08, "highest_plasma_frequency_eV": 2.63, "resistivity_times_mean_free_path_along_best_axis_1e-16_ohm_m2": 44.1, "resistivity_times_mean_free_path_along_worst_axis_1e-16_ohm_m2": null}, "ground_state": {"method": "r²SCAN", "program": "dft", "energy_above_hull_meV_per_atom": 0, "magnetic_order": "none"}, "notes_on_the_results": {"notes": ["The plasma frequency is 2.63 eV in the ab plane and 0.08 along c, with a root mean square of 2.15. On their own k-mesh, these sums have 0.099 states per eV and atom at the Fermi level.", "The resistivity times λ is 44.1 × 10⁻¹⁶ Ω m² in the ab plane and 60000 along c, with a harmonic mean of 66.1. A product of over 999 isn't given as a value, since it is only rough, and the k-mesh's noise can make it far too low.", "A plasma frequency under 0.2 eV may be mostly the k-mesh's noise.", "The remaining notes are on the crystal's structure and ground state.", "The crystal's relaxation began in space group Fmm2 with 11 atoms in the primitive cell, and ended within 0.03 Å of the higher symmetry of space group I4/mmm."]}, "run_times": {"this_property": ["r²SCAN single point with band energies, 5 runs (11 atoms, 297 k-points): from 13 s (bands at 110 k-points) to 29 s (bands at 554 k-points) on 16 vCPUs (AMD EPYC), summing to 1.9 min.", "BoltzTraP2, band interpolation and Boltzmann transport, 3 runs (11 atoms, 4 bands): from 4 s (244 irreducible k-points) to 5 s (554 irreducible k-points) on 4 vCPUs (AMD EPYC), summing to 14 s.", "Together these used 31 vCPU-minutes."]}}